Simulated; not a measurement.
{"material": "Fm-3m Co₂MnSi(110) on P6₃/mmc LiO(11-20)", "family": "metals on semiconductors and insulators", "design": {"substrate": "LiO", "film": "Co2MnSi", "fit": 1}, "method": "One abrupt interface between two stoichiometric slabs in vacuum, at 0 K, with the film strained to the substrate. Indices are on the axes of each space group's standard setting. Each crystal was relaxed beforehand in r²SCAN+rVV10 in VASP. The learned potential PET-MAD ranked its faces and endings, and with D3 chose the arrangement, and but for magnetic metals and some other magnets set the film's thinning and inner displacements and each slab's far face, which DFT holds as they are. r²SCAN+rVV10 in our DFT code (PAW, 480 eV, dipole correction) relaxed up to 6 Å on each side of the interface, and the same atoms of each slab alone, for up to three pairs of endings. The values are those of the pair with the highest work of separation less the cost of its two cuts, which is the potential's less what the bare slabs gain in DFT. Band edges are those of the unstrained bulk crystals in HSE06, plus any spin–orbit shift from r²SCAN in VASP, lined up by the atoms' potentials in each slab's middle, and followed to the interface along any field there.", "check_against_measurements": {"summary": "The barriers were compared with published measurements on 249 pairs, whatever face was measured and with a pair's two barriers related by its measured gap, and were 0.45 eV off for electrons and 0.53 for holes (root mean square), with the largest misses on wide gaps. Their differences between two substrates under one metal beat predicting none, though for electrons only narrowly without the gaps of over 5 eV, but those between two metals on one substrate didn't: they were 0.44 eV off against 0.38, though 70% of those measured at 0.2 eV or more had the right sign. The works were compared with those of 62 pairs, mostly from liquid drops on ceramics or glass and then raised by 28% (the median by which the solid metals' calculated surface energies exceed their liquids' measured surface tensions), and were 0.76 J/m² too high on average, most of all on nitrides, SiC and diamond, and their differences were worse than predicting none (1.04 against 0.54 J/m²). The dipole is unchecked. Where two metals' barriers were calculated to differ by 0.65 eV or more, the measured difference was typically a third of that, so a ranking of metals is the calculation's, and may not hold in real contacts. The 25 electron barriers that were calculated at 0.6 eV or less, with 1.5 eV or more for holes, were 0.5 eV too low on average. About a fifth of the library was added after this comparison: most of its magnets, ordered alloys and semimetals, every crystal of over 24 atoms, and those with Pr, Nd or a noble gas. Eleven electron barriers with those metals, seven of them Cr's, were then 0.77 eV off, or 0.43 without Cr on BN, which was 2.2 eV too low. Three more were stopped unfinished.", "properties": {"electron barrier": {"bar": "missed, with an error in a change of substrate of 0.63 eV, against a bar of 0.40 and 1.31 for predicting no change", "least_change_taken_as_resolved": "0.65 eV"}, "hole barrier": {"bar": "missed, with an error in a change of substrate of 0.80 eV, against a bar of 0.40 and 1.71 for predicting no change", "least_change_taken_as_resolved": "0.8 eV"}}, "failed": {"a barrier's change between two metals on one substrate": "an error of 0.44 eV, against a bar of 0.40 and 0.38 for predicting no change", "work of separation": "an error in a change of 1.04 J/m², against a bar of 0.45 and 0.54 for predicting no change"}}, "known_limit": "Against measurements of liquid metals on crystals with a gap, this method's works of separation did worse than predicting no change. They are those of ideal, clean faces, and can be many times the measured ones, above all on diamond, SiC and nitrides.", "warnings": ["Nothing tests how far the two crystals would react in time, or whether this interface could be grown. Other faces, endings or oxygen contents can give very different values."], "caution": "Some of these results are doubtful; see the notes after them.", "substrate": {"formula": "LiO", "space_group": "P6_3/mmc", "lattice_lengths_A": [3.1, 3.1, 7.562], "face": "(11-20)", "cells_in_the_ending": 1, "outer_planes_before_relaxing": "Li₄O₄, Li₄O₄ at 1.6 Å", "on_the_relaxed_bare_face": "each element's outermost atom lies at a depth of 0.0 Å for Li and 0.1 Å for O", "hse06_gap_eV": 4.36, "r2scan_rvv10_gap_without_spin_orbit_coupling_eV": 2.72, "spin_orbit_coupling_included": false, "bare_ionisation_energy_eV": 6.11, "bare_electron_affinity_eV": 1.75}, "film": {"formula": "Co2MnSi", "space_group": "Fm-3m", "lattice_lengths_A": [5.573, 5.573, 5.573], "face": "(110)", "cells_in_the_ending": 1, "outer_planes_before_relaxing": "Co₂MnSi, Co₂MnSi at 2.0 Å", "on_the_relaxed_bare_face": "each element's outermost atom lies at a depth of 0.0 Å for Mn, 0.2 Å for Co and 0.2 Å for Si", "note": "The lattice lengths are the unstrained crystal's, and the bare levels the strained film's.", "bare_work_function_eV": 4.76}, "fit": "2 cells of Co₂MnSi(110) on 1 of LiO(11-20), with [001] along [1-100], in 40.6 Å² and 136 atoms; the film is strained by −3.6% and −4.0% in the plane and +4.2% along its normal", "values": {"electron_barrier_eV": 1.35, "hole_barrier_eV": 3.02, "work_of_separation_J_per_m2": 2.34, "shortest_distance_across_A": 1.84, "interface_dipole_eV": 1.67}, "standard_errors": {}, "definitions": {"electron_barrier_eV": "The substrate's conduction edge less the Fermi level.", "hole_barrier_eV": "The Fermi level less the substrate's valence edge.", "work_of_separation_J_per_m2": "The energy to part the interface into two relaxed slabs, with the film still strained.", "shortest_distance_across_A": "The shortest distance between an atom of the substrate and one of the film.", "interface_dipole_eV": "How far joining raises the film's levels against the substrate's, from where a common vacuum level puts them."}, "search": ["the learned potential PET-MAD, with D3's dispersion, relaxed 32 placings, and has a work of separation of 2.27 J/m² for this one", "LiO ends, before relaxing and in one cell of its face, in Li₄O₄, Li₄O₄ at 1.6 Å", "Co₂MnSi ends, before relaxing and in one cell of its face, in Co₂MnSi, Co₂MnSi at 2.0 Å", "the potential has no spin, and was given Ni in place of Co", "in the search, ferromagnetic Co₂MnSi kept its bulk's structure throughout"], "other_endings": [], "bonding": "shortest distance across 1.84 Å (Mn–O, the film's atom first); contacts within 1.17 times their covalent radii and 0.7 Å of both atoms' shortest: Mn–O 4.9 per nm² at 1.84–1.86 Å, Co–O 4.9 per nm² at 1.98–2.02 Å, Co–Li 4.9 per nm² at 2.74–2.84 Å, Si–Li 2.5 per nm² at 2.79 Å", "structure": {"cell_A": [[5.37, 0.0, 0.0], [0.0, 7.562, 0.0], [0.0, 0.0, 43.2]], "symbols": "Li Li Li Li O O O O Li Li Li Li O O O O Li Li Li Li O O O O Li Li Li Li O O O O Li Li Li Li O O O O Li Li Li Li O O O O Li Li Li Li O O O O Li Li Li Li O O O O Li Li Li Li O O O O Li Li Li Li O O O O Li Li Li Li O O O O Co Co Mn Si Co Co Mn Si Co Co Mn Si Co Co Mn Si Co Co Mn Si Co Co Mn Si Co Co Mn Si Co Co Mn Si Co Co Mn Si Co Co Mn Si Co Co Mn Si Co Co Mn Si", "substrate_atoms": 88, "positions_from_the_learned_potential_A": [[5.37, 0.0, 7.81], [0.0, 3.78, 7.82], [3.24, 1.89, 7.61], [2.14, 5.67, 7.61], [3.8, 4.91, 7.65], [1.58, 2.65, 7.65], [1.58, 1.13, 7.66], [3.8, 6.43, 7.65], [2.68, 0.0, 9.12], [2.69, 3.78, 9.12], [0.82, 1.89, 9.19], [4.56, 5.67, 9.19], [1.01, 4.91, 9.09], [4.37, 2.65, 9.09], [4.36, 1.13, 9.09], [1.01, 6.43, 9.09], [5.37, 0.0, 10.76], [5.37, 3.78, 10.76], [3.54, 1.89, 10.69], [1.83, 5.67, 10.69], [3.62, 4.91, 10.71], [1.76, 2.66, 10.71], [1.76, 1.13, 10.71], [3.62, 6.44, 10.71], [2.69, 0.0, 12.24], [2.69, 3.78, 12.24], [0.9, 1.89, 12.24], [4.48, 5.67, 12.24], [0.9, 4.9, 12.24], [4.48, 2.66, 12.24], [4.48, 1.12, 12.24], [0.9, 6.44, 12.24], [5.37, 0.0, 13.79], [5.37, 3.78, 13.79], [3.58, 1.89, 13.79], [1.79, 5.67, 13.79], [3.58, 4.9, 13.79], [1.79, 2.66, 13.79], [1.79, 1.12, 13.79], [3.58, 6.44, 13.79], [2.69, 0.0, 15.34], [2.69, 3.78, 15.34], [0.9, 1.89, 15.34], [4.48, 5.67, 15.34], [0.9, 4.9, 15.34], [4.48, 2.66, 15.34], [4.48, 1.12, 15.34], [0.9, 6.44, 15.34], [5.37, 0.0, 16.89], [5.37, 3.78, 16.89], [3.58, 1.89, 16.89], [1.79, 5.67, 16.89], [3.58, 4.9, 16.89], [1.79, 2.66, 16.89], [1.79, 1.12, 16.89], [3.58, 6.44, 16.89], [2.69, 0.0, 18.44], [2.69, 3.78, 18.44], [0.9, 1.89, 18.44], [4.48, 5.67, 18.44], [0.9, 4.9, 18.44], [4.48, 2.66, 18.44], [4.48, 1.12, 18.44], [0.9, 6.44, 18.44], [0.03, 0.01, 19.93], [0.01, 3.78, 19.9], [3.54, 1.9, 20.01], [1.81, 5.67, 19.91], [3.58, 4.9, 19.92], [1.73, 2.67, 20.09], [1.74, 1.13, 20.13], [3.59, 6.43, 19.92], [2.77, 7.4, 21.4], [2.7, 3.92, 21.43], [0.79, 1.99, 21.72], [4.58, 5.64, 21.36], [0.95, 4.92, 21.49], [4.34, 2.66, 21.64], [4.36, 1.13, 21.68], [0.97, 6.45, 21.46], [5.31, 7.4, 22.88], [5.31, 3.87, 22.94], [3.14, 1.97, 23.05], [1.96, 5.68, 23.0], [3.65, 4.9, 22.82], [1.46, 2.78, 23.49], [1.44, 0.15, 24.03], [3.72, 6.4, 22.86], [0.08, 2.73, 35.59], [2.77, 2.73, 35.59], [4.11, 4.62, 35.59], [1.42, 4.62, 35.59], [2.77, 4.62, 33.54], [0.08, 4.62, 33.54], [1.42, 2.73, 33.54], [4.11, 2.73, 33.54], [0.08, 2.73, 31.49], [2.77, 2.73, 31.49], [4.11, 4.62, 31.49], [1.42, 4.62, 31.49], [2.77, 4.62, 29.43], [0.08, 4.62, 29.43], [1.42, 2.73, 29.43], [4.11, 2.73, 29.43], [0.08, 2.73, 27.38], [2.77, 2.73, 27.38], [4.11, 4.62, 27.38], [1.42, 4.62, 27.38], [2.77, 4.62, 25.33], [0.08, 4.62, 25.33], [1.42, 2.73, 25.33], [4.11, 2.73, 25.33], [0.08, 6.51, 35.59], [2.77, 6.51, 35.59], [4.11, 0.84, 35.59], [1.42, 0.84, 35.59], [2.77, 0.84, 33.54], [0.08, 0.84, 33.54], [1.42, 6.51, 33.54], [4.11, 6.51, 33.54], [0.08, 6.51, 31.49], [2.77, 6.51, 31.49], [4.11, 0.84, 31.49], [1.42, 0.84, 31.49], [2.77, 0.84, 29.43], [0.08, 0.84, 29.43], [1.42, 6.51, 29.43], [4.11, 6.51, 29.43], [0.08, 6.51, 27.38], [2.77, 6.51, 27.38], [4.11, 0.84, 27.38], [1.42, 0.84, 27.38], [2.77, 0.84, 25.33], [0.08, 0.84, 25.33], [1.42, 6.51, 25.33], [4.11, 6.51, 25.33]], "relaxed_positions_A": [[5.37, 0.0, 7.81], [0.0, 3.78, 7.82], [3.24, 1.89, 7.61], [2.14, 5.67, 7.61], [3.8, 4.91, 7.65], [1.58, 2.65, 7.65], [1.58, 1.13, 7.66], [3.8, 6.43, 7.65], [2.68, 0.0, 9.12], [2.69, 3.78, 9.12], [0.82, 1.89, 9.19], [4.56, 5.67, 9.19], [1.01, 4.91, 9.09], [4.37, 2.65, 9.09], [4.36, 1.13, 9.09], [1.01, 6.43, 9.09], [5.37, 0.0, 10.76], [5.37, 3.78, 10.76], [3.54, 1.89, 10.69], [1.83, 5.67, 10.69], [3.62, 4.91, 10.71], [1.76, 2.66, 10.71], [1.76, 1.13, 10.71], [3.62, 6.44, 10.71], [2.69, 0.0, 12.24], [2.69, 3.78, 12.24], [0.9, 1.89, 12.24], [4.48, 5.67, 12.24], [0.9, 4.9, 12.24], [4.48, 2.66, 12.24], [4.48, 1.12, 12.24], [0.9, 6.44, 12.24], [5.37, 0.0, 13.79], [5.37, 3.78, 13.79], [3.58, 1.89, 13.79], [1.79, 5.67, 13.79], [3.58, 4.9, 13.79], [1.79, 2.66, 13.79], [1.79, 1.12, 13.79], [3.58, 6.44, 13.79], [2.69, 0.0, 15.34], [2.69, 3.78, 15.34], [0.9, 1.89, 15.34], [4.48, 5.67, 15.34], [0.9, 4.9, 15.34], [4.48, 2.66, 15.34], [4.48, 1.12, 15.34], [0.9, 6.44, 15.34], [5.37, 0.0, 16.89], [5.37, 3.78, 16.89], [3.58, 1.89, 16.89], [1.79, 5.67, 16.89], [3.58, 4.9, 16.89], [1.79, 2.66, 16.89], [1.79, 1.12, 16.89], [3.58, 6.44, 16.89], [2.69, 0.0, 18.44], [2.69, 3.78, 18.44], [0.9, 1.89, 18.44], [4.48, 5.67, 18.44], [0.9, 4.9, 18.44], [4.48, 2.66, 18.44], [4.48, 1.12, 18.44], [0.9, 6.44, 18.44], [0.02, 0.02, 19.99], [0.0, 3.78, 19.97], [3.55, 1.95, 20.03], [1.81, 5.65, 19.97], [3.59, 4.91, 19.97], [1.75, 2.68, 20.01], [1.76, 1.15, 20.06], [3.61, 6.44, 19.91], [2.79, 7.44, 21.4], [2.61, 3.83, 21.75], [0.84, 1.96, 21.61], [4.55, 5.66, 21.43], [0.95, 5.01, 21.57], [4.38, 2.68, 21.61], [4.42, 1.16, 21.66], [0.96, 6.54, 21.48], [5.31, 7.48, 23.06], [5.37, 3.87, 22.93], [3.32, 1.88, 23.11], [1.96, 5.86, 23.08], [3.64, 4.96, 23.09], [1.64, 2.76, 23.08], [1.5, 0.13, 24.23], [3.72, 6.44, 22.85], [0.19, 2.66, 35.69], [2.88, 2.66, 35.69], [4.22, 4.55, 35.69], [1.53, 4.55, 35.69], [2.88, 4.55, 33.63], [0.19, 4.55, 33.63], [1.53, 2.66, 33.63], [4.22, 2.66, 33.63], [0.19, 2.66, 31.58], [2.88, 2.66, 31.58], [4.22, 4.55, 31.58], [1.53, 4.55, 31.58], [2.88, 4.54, 29.56], [0.18, 4.54, 29.56], [1.53, 2.66, 29.56], [4.22, 2.66, 29.54], [0.24, 2.66, 27.52], [2.83, 2.66, 27.51], [4.2, 4.54, 27.54], [1.55, 4.54, 27.5], [3.01, 4.56, 25.38], [0.12, 4.55, 25.58], [1.53, 2.71, 24.92], [4.24, 2.6, 25.64], [0.19, 6.44, 35.69], [2.88, 6.44, 35.69], [4.22, 0.77, 35.69], [1.53, 0.77, 35.69], [2.88, 0.77, 33.63], [0.19, 0.77, 33.63], [1.53, 6.44, 33.63], [4.22, 6.44, 33.63], [0.19, 6.44, 31.58], [2.88, 6.44, 31.58], [4.22, 0.77, 31.58], [1.53, 0.77, 31.58], [2.89, 0.77, 29.57], [0.17, 0.77, 29.57], [1.53, 6.44, 29.6], [4.22, 6.43, 29.58], [0.21, 6.43, 27.61], [2.85, 6.44, 27.6], [4.22, 0.79, 27.55], [1.53, 0.78, 27.58], [2.84, 0.78, 25.59], [0.22, 0.78, 25.6], [1.53, 6.39, 25.56], [4.23, 6.5, 25.7]], "largest_force_eV_per_A": 0.049}, "notes_on_the_results": {"warnings": ["The joined cell has rearranged, moving an atom of O in LiO by 1.5 Å, and another search could end elsewhere.", "The crystals have begun to react or mix, and the values include that. These atoms have lost at least half of their shortest bonds to their own crystal, and are bonded to the other: 2 O of LiO (from O to Mn)."]}, "run_times": ["structure search with the learned potential PET-MAD and D3 (136 atoms): 183 s on 16 vCPUs (Intel Xeon).", "r²SCAN+rVV10 potentials and edges of a bulk crystal in our DFT code (8 atoms): 4 s on 16 vCPUs (AMD EPYC).", "HSE06 band edges of a bulk crystal in our DFT code (8 atoms): 3 s on 16 vCPUs (AMD EPYC).", "r²SCAN+rVV10 relaxation of a slab in our DFT code, 3 runs (48 to 136 atoms): 55 to 1,654 s each on 16 vCPUs (AMD EPYC, Intel Xeon).", "r²SCAN+rVV10 single point of a slab in our DFT code, 3 runs (48 to 136 atoms): 71 to 424 s each on 16 vCPUs (Intel Xeon)."]}